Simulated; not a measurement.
{"series": "Adsorption of the compounds MCp2 on a free monolayer of h-BN", "what_changes": "the central atom M", "about": "These values are gathered from the members' own records, and the series may have further members that aren't given here. A pair of members is compared in the methods that have both. The methods disagree on it if two put it in opposite orders, each by more than any stated margin, and it's otherwise too close to tell if one is within that margin. Signs are counted likewise. A percentage is null where the mean size is within the margin. Agreement between methods doesn't show that they're right.", "quantities": [{"quantity": "adsorption energy, in eV", "methods_and_checks": ["Plane-wave PAW DFT, with one adsorbate in a periodic slab's cell. A learned potential proposed the poses, r²SCAN+rVV10 relaxed the best, and the other functionals took its lowest structure, which they relaxed again on metals and left as it was elsewhere, so another form may be lower in them. Each value is for the lowest structure found in which the adsorbate stays whole, counted from the clean slab and the free adsorbate, and is negative for binding. A member that reacted in every start, or in effect in its lowest structure, is missing. Reactions weren't searched for and no barrier was calculated, so a member with no remark on a lower product may be only metastable too. Members can also differ in their cell, as each one's coverage shows, and unlike surfaces in their slab's thickness and in how fully they're ended."], "members": [{"member": "MgCp2", "note": "0.7 per nm²; no bond to the surface; its class is unchecked against measurements", "r²SCAN+rVV10": -0.44, "rev-vdW-DF2": -0.41, "RPBE-D3": -0.35, "HSE06-D3": -0.44, "ωB97M-V": -0.53}, {"member": "CoCp2", "note": "0.7 per nm²; no bond to the surface; its class is unchecked against measurements", "r²SCAN+rVV10": -0.45, "rev-vdW-DF2": -0.41, "RPBE-D3": -0.36, "HSE06-D3": -0.45, "ωB97M-V": -0.53}, {"member": "RuCp2", "note": "0.7 per nm²; no bond to the surface; its class is unchecked against measurements", "r²SCAN+rVV10": -0.45, "rev-vdW-DF2": -0.42, "RPBE-D3": -0.46, "HSE06-D3": -0.51, "ωB97M-V": -0.54}], "agreement": {"margin": 0.05, "all methods": {"on_each_member's_sign": {"agree": 3, "disagree": 0}, "on_each_pair's_order": {"agree": 0, "disagree": 0, "too_close_to_tell": 3}}, "rev-vdW-DF2 against r²SCAN+rVV10": {"on_each_member's_sign": {"agree": 3, "disagree": 0}, "on_each_pair's_order": {"agree": 0, "disagree": 0, "too_close_to_tell": 3}, "mean_difference": 0.0333, "mean_absolute_difference_as_percent_of_the_mean_size": 7.5, "mean_absolute_difference_in_changes_between_members_as_percent_of_their_mean_size": null}, "RPBE-D3 against r²SCAN+rVV10": {"on_each_member's_sign": {"agree": 3, "disagree": 0}, "on_each_pair's_order": {"agree": 0, "disagree": 0, "too_close_to_tell": 3}, "mean_difference": 0.0567, "mean_absolute_difference_as_percent_of_the_mean_size": 14.2, "mean_absolute_difference_in_changes_between_members_as_percent_of_their_mean_size": null}, "HSE06-D3 against r²SCAN+rVV10": {"on_each_member's_sign": {"agree": 3, "disagree": 0}, "on_each_pair's_order": {"agree": 0, "disagree": 0, "too_close_to_tell": 3}, "mean_difference": -0.02, "mean_absolute_difference_as_percent_of_the_mean_size": 4.5, "mean_absolute_difference_in_changes_between_members_as_percent_of_their_mean_size": null}, "ωB97M-V against r²SCAN+rVV10": {"on_each_member's_sign": {"agree": 3, "disagree": 0}, "on_each_pair's_order": {"agree": 0, "disagree": 0, "too_close_to_tell": 3}, "mean_difference": -0.0867, "mean_absolute_difference_as_percent_of_the_mean_size": 19.4, "mean_absolute_difference_in_changes_between_members_as_percent_of_their_mean_size": null}}}]}